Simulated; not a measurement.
{"reaction": "TaH2(CH3)Cl2 + H2 → TaH3Cl2 + CH4", "what": "Hydrogenolysis in the gas: one H of H2 takes the place of CH3 on Ta, and that leaves with the other.", "about": "One reaction of two uncharged molecules in the gas. The first is a precursor for atomic layer or chemical vapour deposition, a fragment of one or the product of its earlier exchanges, and the other a co-reactant, etchant, by-product or radical that it may meet. Such reactions run where doses overlap, and are only analogues of those on a surface. The reaction was listed by rule, so the same pair may react faster in another way, and its molecules may never have been made. Each is taken as a monomer, though some, such as BH3 and many of Al's, dimerise. Formulas show which atoms are joined, and no multiple bonds.", "method": {"program": "PySCF 2.15.1, in Gaussian basis sets with density fitting. Elements beyond Kr have scalar-relativistic core potentials, and lighter ones no relativity.", "search": "The learned potential OrbMol-v2 searched each molecule's shapes, conformers and spins. It sought the path from random guesses with the bonds half made, and by drawing the free molecules together, and followed each saddle down on both sides. Isomers of one complex are taken to interconvert freely.", "structures": "The lowest few forms of each molecule and the lowest path's saddles were relaxed in ωB97X-D3(BJ), in def2-TZVP with def2-SVP on C and H. So were that path's intermediates, and the reactants' complex and the deepest one where the potential binds them by over 34 kJ/mol, in one whole spin. That functional also gave the harmonic vibrations (by finite differences), the dipoles, the Mayer bond orders and the Hirshfeld charges, whose free atoms are spherical, spin-restricted Hartree–Fock ones.", "energies": "Single points on those structures in def2-TZVPD, with no counterpoise correction. ωB97M-V is the main method, and each molecule has the spin that is lowest in it. Open shells are unrestricted, and so is a singlet saddle, pair's complex or molecule with a partly filled d shell, where ωB97X-D3(BJ) finds that lower. Those states were tested for stability only in that functional, from which the others start. The d⁰ molecules of Cr, Ru and Os were tested too, unless a doubt says otherwise, but are taken as open shells only where all four functionals prefer that by 8 kJ/mol or more, since exact exchange favours it. Other singlet molecules are restricted and untested. r²SCAN has no exact exchange, and usually puts barriers too low. Spin–orbit coupling is left out, but for the levels of free O, OH and halogen atoms, which are from separate first-order PBE0 runs in our DFT code.", "CCSD(T)": "On restricted Hartree–Fock orbitals with a frozen core, in def2-TZVPP, plus MP2's change on going to def2-QZVPP. It isn't extrapolated to a complete basis. Transition metals' outer s and p shells, and the d shells of Ga to Br and In to I, are correlated in these valence bases with no counterpoise correction, which overbinds their saddles and complexes (by up to 26 kJ/mol, or 39%, in a few tests in MP2).", "thermal_terms": "Ideal gases at 1 bar, of rigid rotors with unscaled harmonic vibrations, each in one conformer. The entropy of modes under about 100 cm⁻¹ is damped by Grimme's formula. All the methods share these terms.", "rates": "Transition-state theory from the free reactants over each saddle, with Eckart's tunnelling. That is in series with their meeting, as hard spheres 5 Å across, and with the products' parting, by detailed balance with such a meeting (or for a single product, with its falling apart at kT/h). They're forward rates, in the limit of high pressure, with any complex in a steady state. An error of 10 kJ/mol changes one eightfold at 300 °C. The shared entropies' error can be tenfold too, and isn't in the spread."}, "known_errors": ["Against measurements on small molecules, ωB97M-V missed three of our five marks. Its reaction enthalpies are off by 7 kJ/mol on average (8%) in 27 cases with no transition metal, which passed, and by 20 (24%) in 14 with one, which missed. Its 16 rates of abstraction are off threefold on average, which passed. Its 12 other rates are off twentyfold, and their changes between like cases by 106%, which missed. The worst are its only two of transition metals: Ti(NMe2)4 with NH3 is ten million times too slow, for no known reason, and Fe(CO)4 with H2, which changes spin, 20,000 times too fast. Its 20 activation energies are off by 7 kJ/mol (42%), which missed. In that order CCSD(T), which lacks that Ti case, is off by 6%, 16%, elevenfold, eightfold and 21%. Four more cases have no calculated rate. Nearly all the rates are of silanes and germanes, and none is of Mo, W, Ru, Rh or Ir, nor of an exchange between centres, a silylation, an addition to an oxo or a transfer of O.", "In 47 random cases with a rate, most of them small, a separate search from other random starts gave one over ten times higher in 1 (2%), by 300,000 times, and over ten times lower in 2.", "DFT refines only the potential's lowest saddle for a stage, unless that fails. "], "molecules": {"TaH2(CH3)Cl2": {"spin": "singlet", "reacting_bonds": ["Ta–C 2.12 Å, order 1.11"], "charges_e": ["Ta +0.59"], "dipole_D": 1.86, "symmetry_number": 2}, "H2": {"spin": "singlet", "reacting_bonds": ["H–H 0.76 Å, order 1.00"], "dipole_D": 0.0, "symmetry_number": 2}, "TaH3Cl2": {"spin": "singlet", "reacting_bonds": ["Ta–H 1.73 Å, order 0.95"], "charges_e": ["Ta +0.52"], "dipole_D": 1.25, "symmetry_number": 2}, "CH4": {"spin": "singlet", "reacting_bonds": ["H–C 1.10 Å, order 1.00"], "dipole_D": 0.0, "symmetry_number": 12}}, "reaction_enthalpy_at_298_K_kJ_mol": {"ωB97M-V": -21.5, "PW6B95-D3(BJ)": -16.1, "PBE0-D3(BJ)": -17.8, "r²SCAN-D4": -7.6, "CCSD(T)": -21.3, "range": "13.9 kJ/mol, 82% of their mean size", "signs": "agree"}, "of_which_zero_point_kJ_mol": 15.7, "reaction_entropy_at_298_K_J_mol_K": 18.6, "ωB97M-V_reaction_free_energy_at_1_bar_kJ_mol": {"100 °C": -28.8, "200 °C": -30.7, "300 °C": -32.4, "400 °C": -33.8}, "paths": [{"whole_spin": "singlet", "tries": 192, "path": "The lowest found. A lower one may exist.", "stages": [{"saddle_between": "the reactants' complex and the products' complex, by descents in DFT", "imaginary_mode_cm-1": "996i", "enthalpy_over_the_free_reactants_at_298_K_kJ_mol": {"ωB97M-V": 68.7, "PW6B95-D3(BJ)": 69.6, "PBE0-D3(BJ)": 57.0, "r²SCAN-D4": 65.6, "CCSD(T)": 64.5, "range": "12.6 kJ/mol, 19% of their mean size", "signs": "agree"}, "of_which_zero_point_kJ_mol": 18.1, "entropy_at_298_K_J_mol_K": -123.1, "parting": ["Ta–C 2.33 Å, order 0.70", "H–H 0.99 Å, order 0.38"], "forming": ["Ta–H 1.87 Å, order 0.50", "H–C 1.49 Å, order 0.29"], "other_bonds_between_the_two": ["Ta–H 1.86 Å, order 0.33"], "charge_on_the_first_reactants_atoms_e": -0.03, "structure_Å": "Ta 0.00 0.00 0.00; C -1.82 -1.45 0.03; H -2.41 -0.97 0.82; H -1.91 -2.54 0.17; H -2.25 -1.22 -0.96; Cl -1.47 1.74 -0.38; Cl 2.17 0.70 0.11; H 0.26 -0.94 -1.45; H -0.03 -0.51 1.67; H -0.39 -1.81 0.21; H 0.59 -1.75 0.29"}]}], "rates": {"°C": [100, 200, 300, 400], "log10_rate_constant_cm3_per_molecule_and_s": {"ωB97M-V": [-22.1, -20.0, -18.7, -17.7], "PW6B95-D3(BJ)": [-22.2, -20.1, -18.7, -17.7], "PBE0-D3(BJ)": [-20.5, -18.7, -17.6, -16.8], "r²SCAN-D4": [-21.7, -19.7, -18.4, -17.4], "CCSD(T)": [-21.5, -19.6, -18.3, -17.3], "range": [1.7, 1.4, 1.1, 0.9]}, "ωB97M-V_log10_chance_per_collision": [-13.3, -11.3, -9.9, -9.0], "ωB97M-V_limited_at_300_°C_by": "a saddle", "ωB97M-V_tunnelling_factor_at_the_highest_saddle": [2.0, 1.5, 1.3, 1.2]}, "run_times": ["search over shapes, conformers and spins, with the learned potential OrbMol-v2, 4 runs (2 to 9 atoms): 9 to 25 s each on 4 vCPUs (AMD EPYC, Intel Xeon).", "ωB97X-D3(BJ) relaxations and vibrations, and single points in four functionals, in PySCF, 3 runs (6 to 9 atoms): 126 to 526 s each on 8 vCPUs (AMD EPYC, Intel Xeon).", "search for forms with the ligands in other places, with the learned potential OrbMol-v2, 2 runs (6 to 9 atoms): 18 to 32 s each on 4 vCPUs (AMD EPYC, Intel Xeon).", "ωB97X-D3(BJ) relaxations and vibrations, and single points in four functionals, in PySCF, 3 runs (2 to 6 atoms): 8 to 171 s each on 4 vCPUs (AMD EPYC).", "search for a reaction's path, with the learned potential OrbMol-v2, 2 runs (11 atoms): 220 to 411 s each on 16 vCPUs (AMD EPYC).", "ωB97X-D3(BJ) saddle search and vibrations, and single points in four functionals, in PySCF (11 atoms): 779 s on 8 vCPUs (AMD EPYC).", "CCSD(T) in a triple-zeta basis, and MP2 in that and a quadruple-zeta one, in PySCF, 3 runs (6 to 11 atoms): 83 to 681 s each on 8 vCPUs (AMD EPYC, Intel Xeon).", "CCSD(T) in a triple-zeta basis, and MP2 in that and a quadruple-zeta one, in PySCF, 2 runs (2 to 5 atoms): 4 to 7 s each on 4 vCPUs (AMD EPYC)."]}